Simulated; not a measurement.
{"series": "Interstitials at the coherent twin boundary on (1 1 2) in bcc Ta", "what_changes": "the guest", "about": "These values are gathered from the members' own records, and the series may have further members that aren't given here. A pair of members is compared in the methods that have both. The methods disagree on it if two put it in opposite orders, each by more than any stated margin, and it's otherwise too close to tell if one is within that margin. Signs are counted likewise. A percentage is null where the mean size is within the margin. Agreement between methods doesn't show that they're right.", "quantities": [{"quantity": "the segregation energy on the lowest site found in the fault's own layers, in eV", "methods_and_checks": ["Each energy is against a site far from the fault, and is negative where the fault binds the guest. r²SCAN relaxed a member in the DFT code, with plane waves and PAW, and any other functional is a single point on that structure, scaled to its own volume but for HSE06 and TASK. These segregation energies haven't been checked against measurements."], "members": [{"member": "interstitial H", "r2SCAN": 0.027, "PBEsol": 0.024, "RPBE": 0.017}, {"member": "interstitial He", "note": "This cell is narrow for an interstitial's strain in a bcc metal, and no wider one was tried.", "r2SCAN": 0.04, "PBEsol": 0.027, "RPBE": 0.006}, {"member": "interstitial B", "note": "This cell is narrow for an interstitial's strain in a bcc metal, and no wider one was tried. Octahedral voids that are alike in the perfect crystal probably differ in this cell by their direction. For N and O in Mo, two such voids far from the twin differ by 0.04 eV in r²SCAN, which is 3% of the main value but can exceed a lesser site's whole energy.", "r2SCAN": -0.562, "PBEsol": -0.573, "RPBE": -0.532}, {"member": "interstitial C", "note": "This cell is narrow for an interstitial's strain in a bcc metal, and no wider one was tried. Octahedral voids that are alike in the perfect crystal probably differ in this cell by their direction. For N and O in Mo, two such voids far from the twin differ by 0.04 eV in r²SCAN, which is 3% of the main value but can exceed a lesser site's whole energy.", "r2SCAN": -0.414, "PBEsol": -0.445, "RPBE": -0.403}, {"member": "interstitial N", "note": "This cell is narrow for an interstitial's strain in a bcc metal, and no wider one was tried. Octahedral voids that are alike in the perfect crystal probably differ in this cell by their direction. For N and O in Mo, two such voids far from the twin differ by 0.04 eV in r²SCAN, which is 3% of the main value but can exceed a lesser site's whole energy.", "r2SCAN": -0.32, "PBEsol": -0.361, "RPBE": -0.316}, {"member": "interstitial O", "note": "This cell is narrow for an interstitial's strain in a bcc metal, and no wider one was tried. Octahedral voids that are alike in the perfect crystal probably differ in this cell by their direction. For N and O in Mo, two such voids far from the twin differ by 0.04 eV in r²SCAN, which is 3% of the main value but can exceed a lesser site's whole energy.", "r2SCAN": -0.257, "PBEsol": -0.297, "RPBE": -0.252}], "agreement": {"margin": 0.01, "all methods": {"on_each_member's_sign": {"agree": 5, "disagree": 0, "too_close_to_tell": 1}, "on_each_pair's_order": {"agree": 14, "disagree": 1}}, "PBEsol against r2SCAN": {"on_each_member's_sign": {"agree": 6, "disagree": 0}, "on_each_pair's_order": {"agree": 14, "disagree": 0, "too_close_to_tell": 1}, "mean_difference": -0.0232, "mean_absolute_difference_as_percent_of_the_mean_size": 8.6, "mean_absolute_difference_in_changes_between_members_as_percent_of_their_mean_size": 6.7}, "RPBE against r2SCAN": {"on_each_member's_sign": {"agree": 5, "disagree": 0, "too_close_to_tell": 1}, "on_each_pair's_order": {"agree": 14, "disagree": 1}, "mean_difference": 0.001, "mean_absolute_difference_as_percent_of_the_mean_size": 5.8, "mean_absolute_difference_in_changes_between_members_as_percent_of_their_mean_size": 8.7}}}]}